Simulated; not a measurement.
{"material": "P4₂/nmc HfO₂(100) on Fm-3m GeTe(110)", "family": "junctions of semiconductors and insulators", "design": {"substrate": "GeTe Fm-3m", "film": "HfO2 P4_2/nmc", "fit": 1}, "method": "One abrupt interface between two stoichiometric slabs in vacuum, at 0 K, with the film strained to the substrate. Indices are on the axes of each space group's standard setting. Each crystal was relaxed beforehand in r²SCAN+rVV10 in VASP. The learned potential PET-MAD ranked its faces and endings, and with D3 chose the arrangement, and but for magnetic metals and some other magnets set the film's thinning and inner displacements and each slab's far face, which DFT holds as they are. r²SCAN+rVV10 in our DFT code (PAW, 480 eV, dipole correction) relaxed up to 6 Å on each side of the interface, and the same atoms of each slab alone, for up to three pairs of endings. The values are those of the pair with the highest work of separation less the cost of its two cuts, which is the potential's less what the bare slabs gain in DFT. Band edges are those of the unstrained bulk crystals in HSE06, plus any spin–orbit shift from r²SCAN in VASP, lined up by the atoms' potentials in each slab's middle, and followed to the interface along any field there.", "check_against_measurements": {"summary": "The valence offsets were compared with published measurements on 103 pairs, whatever face was measured, and the conduction offsets on 40, many of them derived from measured gaps. They were 0.91 and 0.93 eV off (root mean square). Half of the valence offsets were within 0.38 eV, but 19 missed by over 1 eV, and the worst by 3.9 eV. Sorted afterwards, those with a face that is said to be made neutral by a partly filled plane, or with a warning of a field, did no better than predicting no change, and those with a gap of over 6 eV were about 1.2 eV off. The work and the dipole are unchecked. About a fifth of the library was added after this comparison: most of its magnets, ordered alloys and semimetals, every crystal of over 24 atoms, and those with Pr, Nd or a noble gas.", "properties": {"valence offset": {"bar": "missed, with a mean error in a change of 0.92 eV, against a bar of 0.35 and 1.76 for predicting no change", "least_change_taken_as_resolved": "0.95 eV"}, "conduction offset": {"bar": "missed, with a mean error in a change of 0.70 eV, against a bar of 0.35 and 1.42 for predicting no change", "least_change_taken_as_resolved": "0.95 eV"}}}, "known_limit": "Our DFT code often warns that a k-mesh, which is shifted off Γ, lacks the crystal's symmetry. For 107 bulk crystals with that warning, the HSE06 gaps were within 0.1 eV of VASP's. Its effect on the slabs is untested.", "warnings": ["Spin–orbit coupling may close or invert GeTe's gap, which these edges don't allow for, so they may be out by a few tenths of an eV.", "Nothing tests whether the two crystals would react, or whether this interface could be grown. Other faces, endings or oxygen contents can give very different values."], "substrate": {"formula": "GeTe", "space_group": "Fm-3m", "lattice_lengths_A": [5.945, 5.945, 5.945], "face": "(110)", "cells_in_the_ending": 1, "outer_planes_before_relaxing": "GeTe, GeTe at 2.1 Å", "hse06_gap_eV": 0.28, "r2scan_rvv10_gap_without_spin_orbit_coupling_eV": 0.12, "spin_orbit_coupling_included": true, "bare_ionisation_energy_eV": 4.54, "bare_electron_affinity_eV": 4.26}, "film": {"formula": "HfO2", "space_group": "P4_2/nmc", "lattice_lengths_A": [3.564, 3.564, 5.152], "face": "(100)", "cells_in_the_ending": 1, "outer_planes_before_relaxing": "HfO₂, HfO₂ at 1.8 Å", "note": "The lattice lengths are the unstrained crystal's, and the bare levels the strained film's.", "hse06_gap_eV": 6.3, "r2scan_rvv10_gap_without_spin_orbit_coupling_eV": 5.16, "spin_orbit_coupling_included": true, "bare_ionisation_energy_eV": 7.01, "bare_electron_affinity_eV": 0.7}, "fit": "4 cells of HfO₂(100) on 3 of GeTe(110), with [010] along [1-1-2], in 75.0 Å² and 198 atoms; the film is strained by +2.1% and −0.1% in the plane and −1.0% along its normal", "values": {"valence_offset_eV": -3.82, "conduction_offset_eV": 2.2, "work_of_separation_J_per_m2": 0.81, "shortest_distance_across_A": 1.87, "interface_dipole_eV": -1.35, "alignment": "straddling (type I), with the lower conduction edge in GeTe and the higher valence edge in GeTe"}, "standard_errors": {}, "definitions": {"valence_offset_eV": "The film's valence edge less the substrate's.", "conduction_offset_eV": "The film's conduction edge less the substrate's.", "work_of_separation_J_per_m2": "The energy to part the interface into two relaxed slabs, with the film still strained.", "shortest_distance_across_A": "The shortest distance between an atom of the substrate and one of the film.", "interface_dipole_eV": "How far joining raises the film's levels against the substrate's, from where a common vacuum level puts them."}, "search": ["the learned potential PET-MAD, with D3's dispersion, relaxed 32 placings, and has a work of separation of 0.86 J/m² for this one", "GeTe ends, before relaxing and in one cell of its face, in GeTe, GeTe at 2.1 Å", "HfO₂ ends, before relaxing and in one cell of its face, in HfO₂, HfO₂ at 1.8 Å"], "other_endings": [], "bonding": "shortest distance across 1.87 Å (O–Ge, the film's atom first); contacts within 1.17 times their covalent radii and 0.7 Å of both atoms' shortest: O–Ge 2.7 per nm² at 1.87–1.92 Å, Hf–Te 2.7 per nm² at 2.99–3.07 Å, Hf–Ge 2.7 per nm² at 3.10–3.13 Å", "structure": {"cell_A": [[4.204, 5.945, 0.0], [-8.407, 5.945, 0.0], [0.0, 0.0, 56.0]], "symbols": "Ge Te Ge Te Ge Te Ge Te Ge Te Ge Te Ge Te Ge Te Ge Te Ge Te Ge Te Ge Te Ge Te Ge Te Ge Te Ge Te Ge Te Ge Te Ge Te Ge Te Ge Te Ge Te Ge Te Ge Te Ge Te Ge Te Ge Te Ge Te Ge Te Ge Te Ge Te Ge Te Ge Te Hf O O Hf O O Hf O O Hf O O Hf O O Hf O O Hf O O Hf O O Hf O O Hf O O Hf O O Hf O O Hf O O Hf O O Hf O O Hf O O Hf O O Hf O O Hf O O Hf O O Hf O O Hf O O Hf O O Hf O O Hf O O Hf O O Hf O O Hf O O Hf O O Hf O O Hf O O Hf O O Hf O O Hf O O Hf O O Hf O O Hf O O Hf O O Hf O O Hf O O Hf O O Hf O O Hf O O Hf O O", "substrate_atoms": 66, "positions_from_the_learned_potential_A": [[-4.2, 6.12, 7.53], [-4.2, 8.83, 7.24], [-2.1, 8.98, 9.13], [-2.1, 5.88, 9.37], [-4.2, 6.14, 11.65], [-4.2, 8.86, 11.57], [-2.1, 8.92, 13.6], [-2.1, 5.94, 13.6], [-4.2, 5.94, 15.71], [-4.2, 8.92, 15.71], [-2.1, 8.92, 17.81], [-2.1, 5.94, 17.81], [-4.2, 5.94, 19.91], [-4.2, 8.92, 19.91], [-2.1, 8.92, 22.01], [-2.1, 5.94, 22.01], [-4.11, 6.09, 24.06], [-4.18, 8.85, 23.98], [-2.11, 8.91, 26.47], [-2.19, 5.88, 26.2], [-4.05, 6.14, 28.18], [-4.24, 8.86, 28.21], [0.0, 0.17, 7.53], [0.0, 2.89, 7.24], [2.11, 3.04, 9.13], [-6.3, 5.88, 9.37], [0.0, 0.19, 11.65], [-0.0, 2.92, 11.57], [-6.31, 8.92, 13.6], [-6.31, 5.94, 13.6], [0.0, 0.0, 15.71], [0.0, 2.97, 15.71], [2.1, 2.97, 17.81], [-6.31, 5.94, 17.81], [0.0, 0.0, 19.91], [0.0, 2.97, 19.91], [2.1, 2.97, 22.01], [-6.31, 5.94, 22.01], [-0.11, 0.15, 24.09], [-0.07, 2.91, 24.07], [-6.15, 9.05, 26.25], [-6.3, 5.84, 26.58], [-0.1, 0.32, 28.19], [0.16, 3.0, 28.11], [0.0, 6.12, 7.53], [0.0, 8.83, 7.24], [-2.1, 3.04, 9.13], [2.1, 5.88, 9.37], [0.0, 6.14, 11.65], [-0.0, 8.86, 11.57], [-2.1, 2.97, 13.6], [2.1, 5.94, 13.6], [0.0, 5.94, 15.71], [-0.0, 8.92, 15.71], [-2.1, 2.97, 17.81], [2.1, 5.94, 17.81], [0.0, 5.94, 19.91], [-0.0, 8.92, 19.91], [-2.1, 2.97, 22.01], [2.1, 5.94, 22.01], [0.01, 6.13, 24.0], [0.02, 8.87, 24.07], [-2.14, 3.09, 26.28], [2.2, 5.9, 26.28], [-0.18, 6.0, 29.3], [-0.1, 8.81, 28.37], [0.7, 3.42, 48.44], [0.84, 5.55, 48.76], [2.81, 4.16, 48.71], [-0.31, 6.36, 47.19], [-0.4, 4.2, 46.94], [1.74, 2.69, 46.91], [1.02, 3.18, 45.01], [1.33, 5.2, 45.0], [-4.99, 9.68, 45.16], [0.03, 6.11, 43.35], [-0.2, 4.05, 43.35], [-6.49, 8.51, 43.35], [1.06, 3.15, 41.58], [1.3, 5.22, 41.58], [-5.02, 9.68, 41.58], [0.03, 6.11, 39.82], [-0.2, 4.05, 39.82], [-6.49, 8.51, 39.82], [1.06, 3.15, 38.05], [1.3, 5.22, 38.05], [-5.02, 9.68, 38.05], [0.03, 6.11, 36.29], [-0.2, 4.05, 36.29], [-6.49, 8.51, 36.29], [1.06, 3.16, 34.59], [1.25, 5.23, 34.48], [-5.02, 9.73, 34.49], [-0.1, 6.2, 32.72], [-0.18, 4.12, 32.54], [-6.56, 8.47, 32.8], [0.97, 3.16, 31.1], [1.17, 5.58, 30.54], [-5.41, 9.91, 31.1], [-3.5, 6.39, 48.44], [-3.36, 8.52, 48.76], [-1.39, 7.13, 48.71], [-4.51, 9.33, 47.19], [-4.61, 7.17, 46.94], [-2.46, 5.66, 46.91], [-3.19, 6.15, 45.01], [-2.88, 8.17, 45.0], [-0.78, 6.71, 45.16], [-4.17, 9.09, 43.35], [-4.4, 7.02, 43.35], [-2.29, 5.53, 43.35], [-3.14, 6.12, 41.58], [-2.9, 8.19, 41.58], [-0.81, 6.71, 41.58], [-4.17, 9.09, 39.82], [-4.4, 7.02, 39.82], [-2.29, 5.53, 39.82], [-3.14, 6.12, 38.05], [-2.9, 8.19, 38.05], [-0.81, 6.71, 38.05], [-4.17, 9.09, 36.29], [-4.4, 7.02, 36.29], [-2.29, 5.53, 36.29], [-3.2, 6.2, 34.61], [-2.91, 8.22, 34.55], [-0.78, 6.78, 34.54], [-4.25, 9.19, 32.61], [-4.45, 7.07, 32.77], [-2.27, 5.6, 32.89], [-3.3, 6.2, 31.23], [-2.94, 8.3, 31.09], [-1.2, 6.36, 30.8], [2.8, 6.39, 48.44], [-1.26, 2.58, 48.76], [0.71, 1.19, 48.71], [-2.41, 3.39, 47.19], [1.7, 7.17, 46.94], [3.84, 5.66, 46.91], [3.12, 6.15, 45.01], [-0.78, 2.22, 45.0], [-7.09, 6.71, 45.16], [-2.07, 3.14, 43.35], [1.9, 7.02, 43.35], [-4.39, 11.48, 43.35], [3.17, 6.12, 41.58], [-0.8, 2.24, 41.58], [-7.12, 6.71, 41.58], [-2.07, 3.14, 39.82], [1.9, 7.02, 39.82], [-4.39, 11.48, 39.82], [3.17, 6.12, 38.05], [-0.8, 2.24, 38.05], [-7.12, 6.71, 38.05], [-2.07, 3.14, 36.29], [1.9, 7.02, 36.29], [-4.39, 11.48, 36.29], [3.15, 6.14, 34.57], [-0.8, 2.27, 34.47], [-7.13, 6.72, 34.54], [-2.15, 3.21, 32.59], [1.85, 6.99, 32.69], [-4.37, 11.56, 32.76], [3.1, 6.27, 31.11], [-1.08, 2.37, 30.97], [-7.41, 7.01, 30.94], [-1.4, 9.37, 48.44], [-5.47, 5.55, 48.76], [-3.49, 4.16, 48.71], [-6.61, 6.36, 47.19], [-2.51, 10.14, 46.94], [-0.36, 8.63, 46.91], [-1.09, 9.13, 45.01], [-4.98, 5.2, 45.0], [-2.88, 3.74, 45.16], [-6.27, 6.11, 43.35], [-2.3, 10.0, 43.35], [-0.19, 8.51, 43.35], [-1.04, 9.1, 41.58], [-5.01, 5.22, 41.58], [-2.91, 3.74, 41.58], [-6.27, 6.11, 39.82], [-2.3, 10.0, 39.82], [-0.19, 8.51, 39.82], [-1.04, 9.1, 38.05], [-5.01, 5.22, 38.05], [-2.91, 3.74, 38.05], [-6.27, 6.11, 36.29], [-2.3, 10.0, 36.29], [-0.19, 8.51, 36.29], [-1.03, 9.12, 34.56], [-4.98, 5.22, 34.59], [-2.98, 3.61, 34.46], [-6.43, 6.28, 32.61], [-2.32, 10.1, 32.77], [-0.34, 8.37, 32.64], [-1.16, 9.42, 31.14], [-5.28, 5.48, 30.97], [-3.25, 4.05, 31.14]], "relaxed_positions_A": [[-4.2, 6.12, 7.53], [-4.2, 8.83, 7.24], [-2.1, 8.98, 9.13], [-2.1, 5.88, 9.37], [-4.2, 6.14, 11.65], [-4.2, 8.86, 11.57], [-2.1, 8.92, 13.6], [-2.1, 5.94, 13.6], [-4.2, 5.94, 15.71], [-4.2, 8.92, 15.71], [-2.1, 8.92, 17.81], [-2.1, 5.94, 17.81], [-4.2, 5.94, 19.91], [-4.2, 8.92, 19.91], [-2.1, 8.92, 22.01], [-2.1, 5.94, 22.01], [-4.13, 6.14, 24.05], [-4.18, 8.9, 23.99], [-2.09, 8.96, 26.46], [-2.15, 5.93, 26.17], [-4.02, 6.2, 28.15], [-4.23, 8.89, 28.2], [0.0, 0.17, 7.53], [0.0, 2.89, 7.24], [2.11, 3.04, 9.13], [-6.3, 5.88, 9.37], [0.0, 0.19, 11.65], [-0.0, 2.92, 11.57], [-6.31, 8.92, 13.6], [-6.31, 5.94, 13.6], [0.0, 0.0, 15.71], [0.0, 2.97, 15.71], [2.1, 2.97, 17.81], [-6.31, 5.94, 17.81], [0.0, 0.0, 19.91], [0.0, 2.97, 19.91], [2.1, 2.97, 22.01], [-6.31, 5.94, 22.01], [-0.12, 0.19, 24.07], [-0.06, 2.96, 24.09], [-6.15, 9.09, 26.25], [-6.27, 5.89, 26.57], [-0.11, 0.38, 28.17], [0.16, 3.05, 28.1], [0.0, 6.12, 7.53], [0.0, 8.83, 7.24], [-2.1, 3.04, 9.13], [2.1, 5.88, 9.37], [0.0, 6.14, 11.65], [-0.0, 8.86, 11.57], [-2.1, 2.97, 13.6], [2.1, 5.94, 13.6], [0.0, 5.94, 15.71], [0.0, 8.92, 15.71], [-2.1, 2.97, 17.81], [2.1, 5.94, 17.81], [0.0, 5.94, 19.91], [0.0, 8.92, 19.91], [-2.1, 2.97, 22.01], [2.1, 5.94, 22.01], [-0.01, 6.16, 23.97], [0.01, 8.9, 24.08], [-2.12, 3.14, 26.21], [2.2, 5.95, 26.27], [-0.21, 6.04, 29.25], [-0.1, 8.82, 28.38], [0.7, 3.42, 48.41], [0.84, 5.55, 48.73], [2.81, 4.16, 48.68], [-0.31, 6.36, 47.16], [-0.4, 4.2, 46.91], [1.74, 2.69, 46.88], [1.01, 3.18, 44.98], [1.33, 5.2, 44.97], [-4.99, 9.68, 45.13], [0.03, 6.12, 43.32], [-0.2, 4.05, 43.32], [-6.49, 8.51, 43.32], [1.06, 3.15, 41.55], [1.3, 5.22, 41.55], [-5.02, 9.68, 41.55], [0.03, 6.12, 39.79], [-0.2, 4.05, 39.79], [-6.49, 8.51, 39.79], [1.06, 3.15, 38.02], [1.3, 5.22, 38.02], [-5.02, 9.68, 38.02], [0.03, 6.12, 36.26], [-0.2, 4.05, 36.26], [-6.49, 8.51, 36.26], [1.06, 3.17, 34.55], [1.28, 5.21, 34.51], [-5.01, 9.72, 34.46], [-0.13, 6.22, 32.63], [-0.18, 4.13, 32.55], [-6.55, 8.48, 32.76], [0.94, 3.18, 31.07], [1.12, 5.61, 30.57], [-5.43, 9.94, 31.07], [-3.5, 6.4, 48.41], [-3.37, 8.52, 48.73], [-1.39, 7.13, 48.68], [-4.51, 9.34, 47.16], [-4.61, 7.17, 46.91], [-2.46, 5.66, 46.88], [-3.19, 6.16, 44.98], [-2.88, 8.17, 44.97], [-0.78, 6.71, 45.13], [-4.17, 9.09, 43.32], [-4.41, 7.03, 43.32], [-2.29, 5.54, 43.32], [-3.14, 6.13, 41.55], [-2.9, 8.19, 41.55], [-0.81, 6.71, 41.55], [-4.17, 9.09, 39.79], [-4.41, 7.03, 39.79], [-2.29, 5.54, 39.79], [-3.14, 6.13, 38.02], [-2.9, 8.19, 38.02], [-0.81, 6.71, 38.02], [-4.17, 9.09, 36.26], [-4.41, 7.03, 36.26], [-2.29, 5.54, 36.26], [-3.2, 6.2, 34.58], [-2.9, 8.21, 34.55], [-0.76, 6.76, 34.5], [-4.26, 9.2, 32.57], [-4.46, 7.07, 32.77], [-2.28, 5.61, 32.85], [-3.32, 6.22, 31.2], [-2.97, 8.32, 31.09], [-1.24, 6.39, 30.77], [2.8, 6.4, 48.41], [-1.26, 2.58, 48.73], [0.71, 1.19, 48.68], [-2.41, 3.39, 47.16], [1.7, 7.17, 46.91], [3.84, 5.66, 46.88], [3.12, 6.16, 44.98], [-0.78, 2.23, 44.97], [-7.09, 6.71, 45.13], [-2.07, 3.14, 43.32], [1.9, 7.03, 43.32], [-4.39, 11.48, 43.32], [3.17, 6.13, 41.55], [-0.8, 2.24, 41.55], [-7.12, 6.71, 41.55], [-2.07, 3.14, 39.79], [1.9, 7.03, 39.79], [-4.39, 11.48, 39.79], [3.17, 6.13, 38.02], [-0.8, 2.24, 38.02], [-7.12, 6.71, 38.02], [-2.07, 3.14, 36.26], [1.9, 7.03, 36.26], [-4.39, 11.48, 36.26], [3.14, 6.15, 34.53], [-0.79, 2.27, 34.47], [-7.12, 6.71, 34.51], [-2.16, 3.23, 32.56], [1.83, 7.0, 32.7], [-4.38, 11.57, 32.72], [3.06, 6.28, 31.09], [-1.09, 2.39, 30.98], [-7.43, 7.03, 30.92], [-1.4, 9.37, 48.41], [-5.47, 5.55, 48.73], [-3.49, 4.16, 48.68], [-6.62, 6.36, 47.16], [-2.51, 10.15, 46.91], [-0.36, 8.63, 46.88], [-1.09, 9.13, 44.98], [-4.98, 5.2, 44.97], [-2.89, 3.74, 45.13], [-6.27, 6.12, 43.32], [-2.3, 10.0, 43.32], [-0.19, 8.51, 43.32], [-1.04, 9.1, 41.55], [-5.01, 5.22, 41.55], [-2.92, 3.74, 41.55], [-6.27, 6.12, 39.79], [-2.3, 10.0, 39.79], [-0.19, 8.51, 39.79], [-1.04, 9.1, 38.02], [-5.01, 5.22, 38.02], [-2.92, 3.74, 38.02], [-6.27, 6.12, 36.26], [-2.3, 10.0, 36.26], [-0.19, 8.51, 36.26], [-1.03, 9.12, 34.52], [-4.97, 5.21, 34.6], [-2.98, 3.61, 34.44], [-6.45, 6.29, 32.56], [-2.33, 10.12, 32.76], [-0.36, 8.38, 32.61], [-1.17, 9.43, 31.1], [-5.3, 5.49, 30.94], [-3.29, 4.07, 31.14]], "largest_force_eV_per_A": 0.035}, "run_times": ["structure search with the learned potential PET-MAD and D3 (198 atoms): 777 s on 16 vCPUs (AMD EPYC).", "r²SCAN+rVV10 potentials and edges of a bulk crystal in our DFT code, 2 runs (2 to 6 atoms): 3 to 4 s each on 16 vCPUs (AMD EPYC).", "HSE06 band edges of a bulk crystal in our DFT code, 2 runs (2 to 6 atoms): 5 to 7 s each on 16 vCPUs (AMD EPYC).", "r²SCAN+rVV10 relaxation of a slab in our DFT code, 3 runs (66 to 198 atoms): 52 to 1,011 s each on 16 vCPUs (AMD EPYC).", "r²SCAN+rVV10 single point of a slab in our DFT code, 3 runs (66 to 198 atoms): 40 to 424 s each on 16 vCPUs (AMD EPYC)."]}